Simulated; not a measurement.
{"property": "nucleation of a metal on a surface: a small cluster, flat against heaped", "metal": "Cu", "atoms": 5, "substrate": "bare Si₀.₅Ge₀.₅(100), with buckled dimers (p(2×2))", "series": ["Cu clusters on bare Si₀.₅Ge₀.₅(100), with buckled dimers (p(2×2)), by the number of atoms", "Clusters of 5 atoms on bare Si₀.₅Ge₀.₅(100), with buckled dimers (p(2×2)), by the metal", "Clusters of 5 Cu atoms, by the substrate"], "slab": "The slab was cut from the bulk crystal, with 7 atomic layers and an H-capped back. The lowest 2 layers and their H are held. Its cell has 72 atoms. The alloy is one random arrangement, with each layer half Ge and every dimer Si–Ge, whereas Ge gathers at a real face.", "method": "Plane-wave PAW DFT, with a dipole correction, a 2×2 k-mesh shifted off Γ and 0.03 eV of Gaussian smearing, from which the energies are extrapolated to none. r²SCAN+rVV10 (cutoff 510 eV) chose the structures. PBEsol (510 eV) and rev-vdW-DF2 (510 eV) relaxed those again wherever they give a value, with no wider search. All are on r²SCAN+rVV10's lattice. In the DFT code each final energy had a search for lower electronic states with collinear spins, which doesn't try every magnetic order. There is no spin–orbit, zero-point or thermal term, and no vibrations were calculated. The free atom is in each method's lowest state, which needn't be the real atom's.", "search": "The learned potentials PET-MAD-S v1.6.0 and PET-OMat-S v1.0.0 (with D3) and a third one relaxed 470 random, grown and altered starts, and any that split or came within 4.3 Å of its periodic image was dropped. r²SCAN+rVV10 at 450 eV on a 1×1 k-mesh shifted off Γ began to relax 27 of their low structures, and went on with 9, of which 4 had the full settings. A potential also chose some of the relaxations' steps, but every structure here ends on DFT's own forces (at most 0.06 eV/Å, or 0.08 in the other relaxed methods).", "definitions": "A cluster is heaped if an atom sits on top of others, or stands over 1.2 Å above one and clearly further from the slab, so an upright one counts. Any other is called flat, and can be tilted, puckered or even three-dimensional. Either may be a saddle. One under which a bond of the slab has parted counts apart, as reacted. Reactions, alloying and defects weren't searched for. But for their difference, the energies are of the lower of flat and heaped, and a positive binding is a gain.", "known_errors": "This method missed our own marks against measurements. In r²SCAN+rVV10, dimers' binding on metals had a median error of 47% (0.09 eV; always guessing the measured median gives 34%), too strong in 6 of 14, with the right sign in 10 of 11 changes over 0.1 eV. Lone atoms' binding, nearly all on metals, had a median error of 26% (0.53 eV; always guessing the measured median gives 15%), too strong in 21 of 26, with the right sign in 48 of 62 changes over 0.1 eV. Whether the flat cluster of six is the lower gave the observed wetting in 50 of 59 pairs, and wrongly said 'wets' in 9 and 'does not wet' in 0, while guessing that metals alone are wetted gets 50. No nitride, silica or passivated face was among these. A search of twice the effort from another seed, on 25 random pairs of this sort, ended over 0.1 eV lower for 8 of 129 structures and as much higher for 1 (by at most 1.2 eV, or 11% of that one's binding against free atoms). It found 6 forms that the first hadn't, and missed 3. With a denser mesh (and a metal one layer thicker) or a wider sheet, the binding per atom of 12 clusters of four against free atoms moved by at most 0.09 eV (2%). Heaped less flat moved by at most 0.11 eV (10% of its mean size), but for one case whose new search missed the lowest heap, by 2.0 eV.", "doubts": ["Some of these results are doubtful; see the notes after them."], "note": "Its heaped form reaches 2.5 Å deeper than the flat one, into the surface or a hollow of it, and so isn't a mound on top.", "energies_eV": {"heaped less flat, for the whole cluster (positive if flat is lower)": {"r²SCAN+rVV10": -0.08, "PBEsol": -0.27, "rev-vdW-DF2": -0.04}, "binding per atom, against lone adatoms": {"r²SCAN+rVV10": 0.44, "PBEsol": 0.56, "rev-vdW-DF2": 0.55}, "binding of the last atom, against a lone adatom": {"r²SCAN+rVV10": 0.5, "PBEsol": 0.69, "rev-vdW-DF2": 0.49}, "energy per atom over the bulk metal": {"r²SCAN+rVV10": 0.62, "PBEsol": 0.6, "rev-vdW-DF2": 0.58}, "binding per atom, against free atoms": {"r²SCAN+rVV10": 3.52, "PBEsol": 3.48, "rev-vdW-DF2": 3.02}, "binding against two clusters, of 3 and 2 atoms": {"r²SCAN+rVV10": 0.54, "PBEsol": 0.69, "rev-vdW-DF2": 0.48}}, "agreement_on_the_sign": {"heaped less flat, for the whole cluster (positive if flat is lower)": "too close to tell, as a value is within 0.05 eV of zero", "binding per atom, against lone adatoms": "all 3 methods agree"}, "reacted_over_the_lowest_intact_in_r²SCAN+rVV10_eV": -0.05, "structures_in_r²SCAN+rVV10": {"surface_cell_ang": [[11.07, 0.0], [0.0, 11.07]], "flat": {"shape": "planar", "raised_atoms": 0, "distances_between_neighbours_ang": [2.39, 2.4, 2.41, 2.45, 2.54, 2.59], "each_atom's_nearest_in_the_slab_ang": ["Si 2.34, Ge 2.43, Si 2.48", "Si 2.46, Ge 2.65", "Si 2.28, Ge 2.38, Si 2.42", "Si 2.46, Ge 2.60", "Si 2.37, Ge 2.42, Si 2.43"], "heights_over_the_clean_slab's_highest_atom_but_H_ang": [0.51, 0.44, 0.62, 0.37, 0.48], "largest_move_of_a_slab_atom_but_H_ang": 0.84, "bader_charge_e": 0.22, "atoms'_Hirshfeld_moments_muB": [0.0, 0.0, 0.0, 0.0, 0.0], "moment_of_the_cell_muB": 1.0, "highest_filled_and_lowest_empty_level_on_the_mesh_from_the_vacuum_eV": [-4.96, -4.37], "binding_within_the_cluster_lifted_off_and_frozen_eV": 7.89, "binding_of_that_frozen_cluster_to_the_slab_eV": 9.61, "distance_to_its_periodic_image_ang": 6.2, "atoms_from_its_middle_ang": ["Cu -1.71 0.58 0.03", "Cu 0.63 1.19 -0.04", "Cu 3.21 1.20 0.14", "Cu -2.22 -1.76 -0.11", "Cu 0.10 -1.20 -0.01"], "nearest_slab_atoms_ang": ["Si 5.21 1.84 -0.73", "Si -1.15 2.62 -0.96", "Si -0.48 -3.37 -0.78", "Ge 2.25 -0.68 -0.98", "Si 3.53 1.00 -2.26", "Ge -3.94 0.07 -0.76", "Si 0.50 -1.84 -2.32", "Si -2.30 1.07 -2.34", "Ge 0.62 3.93 -1.96"]}, "heaped": {"shape": "three-dimensional", "raised_atoms": 1, "distances_between_neighbours_ang": [2.38, 2.38, 2.41, 2.42, 2.58, 2.59], "each_atom's_nearest_in_the_slab_ang": ["Si 2.35, Ge 2.39, Si 2.50", "Si 2.44, Ge 2.57", "Si 2.36, Ge 2.39, Si 2.46", "Si 2.43, Ge 2.59", "Si 2.36, Si 2.39, Ge 2.45, Si 2.48, Ge 2.50, Ge 2.50"], "heights_over_the_clean_slab's_highest_atom_but_H_ang": [0.53, 0.35, 0.54, 0.34, -2.08], "largest_move_of_a_slab_atom_but_H_ang": 0.82, "bader_charge_e": 0.26, "atoms'_Hirshfeld_moments_muB": [0.0, 0.0, 0.0, 0.0, 0.0], "moment_of_the_cell_muB": 1.0, "highest_filled_and_lowest_empty_level_on_the_mesh_from_the_vacuum_eV": [-4.97, -4.51], "binding_within_the_cluster_lifted_off_and_frozen_eV": 7.83, "binding_of_that_frozen_cluster_to_the_slab_eV": 9.76, "distance_to_its_periodic_image_ang": 8.1, "atoms_from_its_middle_ang": ["Cu -0.78 1.32 0.60", "Cu -1.22 -1.05 0.41", "Cu 1.08 -0.47 0.60", "Cu 1.52 1.90 0.40", "Cu -0.60 -1.70 -2.02"], "nearest_slab_atoms_ang": ["Si -0.23 3.42 -0.32", "Si 0.55 -2.63 -0.18", "Ge 3.28 0.08 -0.16", "Si 1.66 -0.99 -1.74", "Ge -2.90 0.73 -0.35", "Ge -2.75 -2.54 -2.82", "Si 0.20 0.44 -2.99", "Ge -1.25 -1.00 -4.32", "Ge -1.27 -4.01 -1.35", "Si -1.24 1.87 -1.80", "Ge 1.54 4.67 -1.40"]}, "reacted": {"shape": "planar", "distances_between_neighbours_ang": [2.37, 2.37, 2.43, 2.46, 2.63, 2.67], "each_atom's_nearest_in_the_slab_ang": ["Si 2.46, Ge 2.58", "Si 2.31, Ge 2.43, Si 2.59", "Si 2.32, Ge 2.43", "Si 2.23, Ge 2.30", "Si 2.31, Ge 2.43, Si 2.50"], "heights_over_the_clean_slab's_highest_atom_but_H_ang": [0.32, 0.64, 0.42, 0.92, 0.58], "slab_bonds_parted": {"Ge–Si": 1}, "largest_move_of_a_slab_atom_but_H_ang": 1.09, "bader_charge_e": 0.11, "atoms'_Hirshfeld_moments_muB": [0.0, 0.0, 0.0, 0.0, 0.0], "moment_of_the_cell_muB": 1.0, "highest_filled_and_lowest_empty_level_on_the_mesh_from_the_vacuum_eV": [-4.83, -4.31], "distance_to_its_periodic_image_ang": 6.2, "atoms_from_its_middle_ang": ["Cu 1.11 2.07 -0.26", "Cu 0.59 -0.27 0.07", "Cu -1.83 -0.63 -0.16", "Cu 1.33 -2.83 0.34", "Cu -1.20 1.65 0.00"], "nearest_slab_atoms_ang": ["Si -0.27 -2.11 -1.04", "Ge 2.34 -4.67 -0.60", "Si -0.62 3.67 -0.95", "Ge 2.78 0.21 -0.86", "Ge -3.36 1.08 -0.95", "Si -1.64 2.11 -2.42", "Si 1.14 -0.79 -2.41", "Ge 1.16 4.81 -2.10", "Ge -4.51 -0.77 -2.13", "Si 3.91 1.91 -2.17"]}}, "lone_adatom": {"binding_against_the_free_atom_eV": {"r²SCAN+rVV10": 3.08, "PBEsol": 2.92, "rev-vdW-DF2": 2.46}, "in_r²SCAN+rVV10": {"each_atom's_nearest_in_the_slab_ang": ["Si 2.21, Ge 2.31, Si 2.46"], "heights_over_the_clean_slab's_highest_atom_but_H_ang": [0.69], "largest_move_of_a_slab_atom_but_H_ang": 0.65, "bader_charge_e": -0.01, "atoms'_Hirshfeld_moments_muB": [0.0], "moment_of_the_cell_muB": 1.0, "highest_filled_and_lowest_empty_level_on_the_mesh_from_the_vacuum_eV": [-5.02, -4.52]}}, "free_atom's_unpaired_electrons": {"r²SCAN+rVV10": 1.0, "PBEsol": 1.0, "rev-vdW-DF2": 1.0, "HSE06+D3(BJ)": 1.0}, "bulk_metal_cohesive_energy_eV": {"r²SCAN+rVV10": 4.14, "PBEsol": 4.08, "rev-vdW-DF2": 3.6}, "clean_slab_in_r²SCAN+rVV10": {"band_edges_from_the_vacuum_on_a_2x2_mesh_through_Gamma_eV": [-5.27, -4.82]}, "other_runs": "Those of the lone adatom, the clean slab and the other references are in this pair's record of two atoms, and each smaller cluster's in its own.", "notes_on_the_results": {"doubts": ["An atom of the heaped cluster of 4 lies 2.1 Å below the slab's highest atom but H, and so in the surface or a hollow of it.", "An atom of the heaped cluster lies 2.1 Å below the slab's highest atom but H, and so in the surface or a hollow of it.", "The lowest clusters of 2, 3 and 4 lie at another depth than this size's, by over 1.5 Å. So a binding that counts from such a one includes a change of place, and can be large and of either sign.", "With 5 Cu a reacted structure lies lower in r²SCAN+rVV10, so the intact ones that the energies use are only metastable.", "The program questioned the state or energy of the clean slab in HSE06+D3(BJ) (dispersion_reference_change)."]}, "run_times": ["relaxations with a learned potential, and not DFT, 5 runs (77 atoms): 1 to 32 s each on one shared H100.", "search for a cluster's structures on the learned potential PET-MAD-S v1.6.0 (77 atoms): 446 s on 8 vCPUs (AMD EPYC).", "search for a cluster's structures on the learned potential PET-OMat-S v1.0.0 (77 atoms): 370 s on 8 vCPUs (AMD EPYC).", "r²SCAN+rVV10 points of a first look at a cluster, in the DFT code, 15 runs (77 atoms): 88 to 234 s each on 8 vCPUs (AMD EPYC, AMD EPYC 9755, Intel Xeon).", "r²SCAN+rVV10 points of a first look at a cluster (first steps chosen on PET-MAD-S v1.6.0, corrected to them), in the DFT code, 6 runs (77 atoms): 134 to 256 s each on 8 vCPUs (AMD EPYC 9755, Intel Xeon).", "r²SCAN+rVV10 points of a first look at a cluster (first steps chosen on PET-OMat-S v1.0.0, corrected to them), in the DFT code, 6 runs (77 atoms): 90 to 321 s each on 8 vCPUs (AMD EPYC, AMD EPYC 9755, Intel Xeon).", "r²SCAN+rVV10 points that relax a cluster (first steps chosen on PET-MAD-S v1.6.0, corrected to them), in the DFT code, 4 runs (77 atoms): 180 to 679 s each on 8 vCPUs (AMD EPYC, Intel Xeon).", "r²SCAN+rVV10 points that relax a cluster, in the DFT code, 4 runs (77 atoms): 42 to 213 s each on 8 vCPUs (AMD EPYC, AMD EPYC 9755, Intel Xeon).", "r²SCAN+rVV10 points that relax a cluster (first steps chosen on PET-OMat-S v1.0.0, corrected to them), in the DFT code (77 atoms): 253 s on 8 vCPUs (AMD EPYC).", "r²SCAN+rVV10 points that relax a cluster, with the search for lower states, in the DFT code, 3 runs (77 atoms): 176 to 417 s each on 16 vCPUs (AMD EPYC, AMD EPYC 9755).", "r²SCAN+rVV10 points that relax a cluster, with the search for lower states (first steps chosen on PET-MAD-S v1.6.0, corrected to them), in the DFT code (77 atoms): 1,134 s on 16 vCPUs (Intel Xeon).", "PBEsol points that relax a cluster, with the search for lower states, in the DFT code (77 atoms): 133 s on 16 vCPUs (AMD EPYC).", "rev-vdW-DF2 points that relax a cluster, with the search for lower states, in the DFT code (77 atoms): 891 s on 16 vCPUs (Intel Xeon).", "r²SCAN+rVV10 single points of a cluster lifted off its slab, with the search for lower states, in the DFT code, 2 runs (5 atoms): 133 to 234 s each on 8 vCPUs (Intel Xeon).", "PBEsol points that relax a cluster, with the search for lower states (first steps chosen on PET-MAD-S v1.6.0, corrected to them), in the DFT code (77 atoms): 375 s on 16 vCPUs (Intel Xeon).", "rev-vdW-DF2 points that relax a cluster, with the search for lower states (first steps chosen on PET-MAD-S v1.6.0, corrected to them), in the DFT code (77 atoms): 408 s on 16 vCPUs (Intel Xeon 6975P-C)."]}